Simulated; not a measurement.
{"formula": "Fe15Si", "space_group": "Pm-3m", "property": "Bader charges", "method": {"name": "r²SCAN, with Bader's analysis of the density", "program": "our DFT code", "known_error": "In our tests on over 100 crystals, our DFT code's and VASP's mean charges of an element differed by 0.01 e in the median, and by about 0.3 e at most, in perchlorates, where our DFT code's match a calculation with all the electrons."}, "notes": ["Sites are numbered by element in the order of the structure's list, and are given only where an element's atoms differ by 0.05 e or more.", "A Bader charge is not an oxidation state: in a salt it's usually smaller, and in an alloy it also counts how the atoms share the space.", "Our own script averages the atoms' charges, and gives any maximum of the density on a bond between two like atoms of a non-metal or metalloid to those atoms.", "Electrons between the atoms, as in an electride, count as an atom's unless the density has a maximum there.", "The remaining notes are on the crystal's structure and ground state.", "r²SCAN can give a metal moments that are too large, or that the real one lacks, and can choose the wrong order."], "values": {"mean_charges_e": {"Fe": 0.03, "Si": -0.38}, "charges_of_unlike_sites_e": {"Fe1": -0.02, "Fe2": 0.05, "Fe3": 0.04, "Fe4": 0.02}, "mean_basin_volumes_Å3": {"Fe": 11.5, "Si": 13.9}}, "structure": {"cell": {"a": 5.711}, "sites": [["Fe", "1a", 0, 0, 0], ["Fe", "3c", 0, 0.5, 0.5], ["Fe", "3d", 0.5, 0, 0], ["Fe", "8g", 0.2501, 0.2501, 0.2501], ["Si", "1b", 0.5, 0.5, 0.5]], "relaxed_in": "r²SCAN", "starting_structure": "a guess, made by putting other elements into another crystal's structure, and relaxing or resizing it with learned potentials"}, "ground_state": {"method": "r²SCAN", "program": "our DFT code", "energy_above_hull_meV_per_atom": 0, "magnetic_order": "ferromagnetic"}, "run_times": {"this_property": ["Our DFT code, r²SCAN single point with Bader charges (16 atoms, 1,372 k-points, spin-polarised): 60 s on 16 vCPUs (AMD EPYC)."]}}